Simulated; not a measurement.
{"what": "One F atom of 5 eV hits fluorinated monoclinic HfO₂(-111), with 18.3 F per nm², along the normal, as an ion from a plasma would", "aimed_at": "a point 0.1 Å from the highest Hf atom", "series": "Other records change one of the energy, the projectile, the angle, the aim and the surface.", "method": "Born–Oppenheimer dynamics on r²SCAN forces from plane-wave PAW DFT in VASP, at a cutoff of 400 eV, with the PAW files F_GW_new, Hf_sv_GW and O_GW_new, the Γ point, Gaussian smearing of 0.08 eV and no dipole correction. Our script moved the atoms by velocity Verlet, with a varying time step. The slab was relaxed in r²SCAN, to forces of 0.04 eV/Å, and starts at rest, with no thermal or zero-point motion. The F arrives as a neutral atom with 5 eV far from the surface, and stands for an ion that has been neutralised on its way in. It starts spin-polarised, and the total spin is free to change. The atoms at the slab's back are on weak springs, with friction and a mass of at least 16 daltons, so that they take up the shock as a deep solid would. Atoms over 4.6 Å to the side of the first contact have a weaker friction, which takes up what would have spread sideways, unless the projectile has touched them or they're off their sites. Spin-polarised states are tried as atoms come loose. They're also tried every 70 steps while a bond is broken. If a trial's state is lower, and the atom or group that gains the moment is loose, that gets the difference back as motion, having been pulled back by too high a state. Otherwise the difference is lost. Whatever comes clear of the slab is taken out of the cell, and its energy is corrected for the rest of its way by calculating it and the slab apart. The run ends 60 fs after the last atom had 1 eV or was on its way out, or at a limit of time or steps. It goes on for up to 510 fs after the hardest collision while a halogen, or a projectile heavier than He, is driven in and most of the energy is potential, since it may then rebound. If a bond has changed, an atom other than H is over 2 Å from its place, or the slab has gained or lost an atom, it's then relaxed with its back held, which is a sudden quench.", "surface": "The slab was cut from the bulk crystal, with 3 trilayers, of which the lowest is held. Some of the top layer's O were each exchanged for two F, at places that were sought with the learned potential PET-MAD and ranked in r²SCAN+rVV10. That layer is an oxyfluoride, with about a quarter of the F below the surface. Its back has the same ending, which is held too. The cell is Hf₃₆O₄₈F₄₈, over 131 Å², and 10.8 Å thick. Here only 45 atoms count as its back, and the rest are free.", "known_errors": "This is one trajectory, and no yield or mean. The first collision changes smoothly with the aim and the energy, but what leaves and what damage stays can change wholly with a shift of a few tenths of an Å, as a real surface's vibrations would bring. The surface is undamaged, where one under a plasma is soon disordered. The electrons stay in their ground state, so an ion's neutralisation energy and any heating of the electrons are left out. Along the part of its path that lies no more than 1 Å outside the slab, Lindhard and Scharff's formula puts the projectile's loss to them at 0.5 eV (9% of its energy), which is only a rough guide for so slow an atom, and ignores the slab's gap, which should lessen it. The usual cells' sizes and frictions were tested with the learned potential NEP89 and a ZBL repulsion, on 780 impacts of Ar at 25 to 75 eV on 13 surfaces, against cells of about 800 to 1,500 atoms, which for the amorphous ones were wider but no deeper. The projectile's fate was the same in 97%, and the energy that it kept differed by a mean 0.4% of the impact's. Where either cell lost an atom off its top, both lost as many in about 70%. The counts of broken bonds differed by 28% of their mean. This sort of impact hasn't been checked against measurements.", "doubts": ["Some of these results are doubtful; see the notes after them."], "depths": "Depths count down from the host's top, which is the highest atom of its own elements in the slab at rest, outside any loose molecule, and are negative above that. Bonds are judged by distance.", "first_atoms_near_the_line_of_flight_in_r²SCAN": [{"atom": "F", "depth_Å": -1.78, "off_the_line_by_Å": 0.54, "bonded_to": "1 Hf", "its_shortest_bond_Å": 1.88, "Bader_charge_e": -0.63}, {"atom": "Hf", "depth_Å": 0.0, "off_the_line_by_Å": 0.1, "bonded_to": "3 O and 5 F", "its_shortest_bond_Å": 1.88, "Bader_charge_e": 2.75}, {"atom": "F", "depth_Å": 0.72, "off_the_line_by_Å": 1.97, "bonded_to": "3 Hf", "its_shortest_bond_Å": 2.18, "Bader_charge_e": -0.79}, {"atom": "O", "depth_Å": 1.71, "off_the_line_by_Å": 1.31, "bonded_to": "3 Hf", "its_shortest_bond_Å": 2.05, "Bader_charge_e": -1.29}], "outcome_in_r²SCAN": "The F stays, and once relaxed lies 1.3 Å above the host's top, bonded to 1 Hf (2.01 Å). Nothing leaves within 235 fs. Once relaxed, the slab's remaining atoms are within 0.5 Å of their places, and no bond between them is broken or new.", "the_trajectory_in_r²SCAN": {"fs": 235, "steps": 97, "the_projectile's_greatest_depth_Å": -1.01, "its_closest_approaches_Å": {"F": 1.45, "Hf": 1.74, "O": 1.74}, "greatest_kinetic_energy_of_one_of_the_slab's_atoms_eV": {"O": {"in_the_trajectory": 0.64, "from_a_head-on_collision_of_two_free_atoms": 4.96}, "Hf": {"in_the_trajectory": 0.25, "from_a_head-on_collision_of_two_free_atoms": 1.74}, "F": {"in_the_trajectory": 3.02, "from_a_head-on_collision_of_two_free_atoms": 5.0}}, "where_the_energy_is_at_the_end_eV": {"the_motion_of_all_that_left": 0.0, "the_motion_of_all_that_stayed": 2.98, "potential_energy": 1.5, "taken_up_by_friction": 0.63, "lost_by_the_total's_error": -0.11}, "some_steps": {"columns": ["fs", "the projectile's depth, Å", "its kinetic energy, eV", "its nearest atom, Å", "the slab's kinetic energy, eV", "the potential energy, eV"], "rows": [[1.3, -4.54, 5.02, "F 2.81", 0.0, -0.02], [10.1, -3.91, 5.06, "F 2.19", 0.0, -0.07], [19.0, -3.28, 3.98, "F 1.60", 0.05, 0.96], [23.7, -3.03, 1.99, "F 1.45", 0.7, 2.34], [35.1, -2.8, 1.14, "F 1.93", 3.15, 0.69], [54.6, -2.55, 1.11, "F 2.57", 1.28, 2.64], [73.8, -2.17, 1.05, "O 2.37", 1.54, 2.4], [92.6, -1.72, 0.98, "O 1.84", 1.54, 2.41], [121.0, -1.48, 0.42, "O 2.21", 2.65, 1.82], [148.0, -1.07, 0.39, "Hf 1.82", 2.21, 2.29], [190.0, -1.38, 0.02, "O 2.17", 2.68, 2.02], [229.0, -1.25, 0.45, "Hf 1.94", 2.35, 1.73]]}}, "the_hardest_collision": {"about": "The step with the greatest force on the projectile, before anything had left. Its potential energy counts from the slab at rest and the projectile far away, and is a single point in each method on r²SCAN's structures.", "fs": 23.7, "depth_Å": -3.03, "nearest_atom": "F", "distance_Å": 1.45, "r²SCAN_force_eV_per_Å": 12.1, "the_projectile's_kinetic_energy_eV": 1.99, "potential_energy_eV": {"r²SCAN": 2.34, "r²SCAN+rVV10": 2.28, "PBEsol": 1.85, "RPBE": 2.46}, "the_methods'_spread": "0.61 eV, which is 12% of the impact's energy"}, "afterwards": {"about": "The slab was relaxed in r²SCAN to forces of 0.07 eV/Å, which can leave a few tenths of an eV of strain. The lasting energy is that of this slab over the untouched slab's and the free projectile's. The other methods' are single points on r²SCAN's structures.", "lasting_energy_eV (negative is downhill)": {"r²SCAN": -0.92, "r²SCAN+rVV10": -1.04, "PBEsol": -1.3, "RPBE": -0.62}, "methods_on_its_sign": "they agree", "net_moment_before_and_after_μB": [0.0, 1.0], "the_projectile's_place": "-0.97 -2.82 1.32"}, "starting_structure": {"about": "36 atoms at and beneath the first contact, relaxed in r²SCAN. All places are in Cartesian Å, with x and y from the aim, and z from the host's top. The line of flight crosses x = y = 0 at z = 0.00.", "cell": [[11.87, 0.0, 0.0], [-4.945, 11.033, 0.0], [0.0, 0.0, 24.8]], "r²SCAN_gap_on_these_k-points_eV": 5.22, "atoms": ["F 0.24 0.48 1.78", "F 3.10 1.10 1.19", "F -3.17 -2.58 1.19", "F 1.48 3.19 0.96", "F 0.81 -4.17 0.96", "F -2.21 0.02 0.89", "F 1.67 -1.21 0.64", "F -3.94 2.47 0.64", "F -1.04 2.16 0.33", "Hf -0.09 -0.03 0.00", "O -0.93 -1.87 -0.09", "Hf -3.02 -1.43 -0.29", "Hf 3.25 2.25 -0.29", "Hf 0.15 3.62 -0.48", "Hf -0.51 -3.74 -0.48", "F 1.21 1.55 -0.72", "Hf 2.80 -1.57 -0.98", "Hf -2.80 2.10 -0.98", "F 1.49 -3.29 -1.08", "F -4.12 0.39 -1.08", "F 2.15 4.07 -1.09", "O 3.69 0.29 -1.21", "O -2.58 -3.39 -1.21", "O -1.92 3.96 -1.21", "O -1.66 0.37 -1.43", "O 1.05 -0.79 -1.71", "O 0.15 3.21 -2.42", "O -3.30 -1.43 -2.73", "O 2.96 2.24 -2.73", "O -2.52 2.19 -3.08", "O 3.09 -1.49 -3.08", "O -0.92 -1.66 -3.54", "Hf -2.02 0.13 -3.55", "Hf 1.03 -1.03 -3.77", "O -0.07 0.76 -3.78", "Hf 1.22 2.31 -3.97"]}, "notes_on_the_results": {"doubts": ["The total energy rose by up to 0.12 eV (2% of the impact's energy)."]}, "run_times": ["r²SCAN relaxation in VASP (132 atoms): 1,731 s on 32 vCPUs (AMD EPYC).", "single points of a free atom or molecule in VASP, in several spin states (r²SCAN) (1 atoms): 80 s on 16 vCPUs (AMD EPYC).", "a leg of a r²SCAN trajectory in VASP, 5 runs (133 atoms): 2,092 to 7,863 s each on 32 vCPUs (AMD EPYC).", "single points in VASP (r²SCAN, r²SCAN+rVV10, PBEsol, RPBE), 3 runs (132 to 133 atoms): 383 to 1,090 s each on 32 vCPUs (AMD EPYC, Intel Xeon).", "single points of a free atom or molecule in VASP, in several spin states (r²SCAN, r²SCAN+rVV10, PBEsol, RPBE) (1 atoms): 267 s on 16 vCPUs (AMD EPYC).", "r²SCAN relaxation in VASP, after an impact (133 atoms): 4,856 s on 32 vCPUs (AMD EPYC).", "r²SCAN single point in VASP, with Bader's charges by critic2 (132 atoms): 262 s on 32 vCPUs (AMD EPYC)."]}